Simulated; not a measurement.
{"series": "Sn clusters on bare tetragonal W₂N(001), of the β-Mo₂N type", "what_changes": "the number of atoms", "about": "These values are gathered from the members' own records, and the series may have further members that aren't given here. A pair of members is compared in the methods that have both. The methods disagree on it if two put it in opposite orders, each by more than any stated margin, and it's otherwise too close to tell if one is within that margin. Signs are counted likewise. A percentage is null where the mean size is within the margin. Agreement between methods doesn't show that they're right.", "quantities": [{"quantity": "binding of the last atom, against a lone adatom, in eV", "methods_and_checks": ["Slab DFT in our DFT code, on the lowest flat and heaped clusters that a search with learned potentials and DFT found. Each semilocal method relaxed those, and any hybrid's or VASP's values are single points. A positive binding is a gain. One that breaks or much stretches a bond of the slab counts as reacted, and is used only where no other was found, or where most clusters react. A cluster is heaped if an atom sits on top of others, or stands over 1.2 Å above one and clearly further from the slab, so an upright one counts. Any other is called flat, and can be tilted, puckered or even three-dimensional. Either may be a saddle. This method missed our own marks against measurements. In r²SCAN+rVV10, dimers' binding on metals had a median error of 47% (0.09 eV; always guessing the measured median gives 34%), too strong in 6 of 14, with the right sign in 10 of 11 changes over 0.1 eV. Lone atoms' binding, nearly all on metals, had a median error of 26% (0.53 eV; always guessing the measured median gives 15%), too strong in 21 of 26, with the right sign in 48 of 62 changes over 0.1 eV. Whether the flat cluster of six is the lower gave the observed wetting in 50 of 59 pairs, and wrongly said 'wets' in 9 and 'does not wet' in 0, while guessing that metals alone are wetted gets 50. No nitride, silica or passivated face was among these. The search can miss a form's lowest cluster, and the slab, its mesh or a sheet's cell can be too small. A search of twice the effort from another seed, on 25 random pairs whose surface mostly stays intact, ended over 0.1 eV lower for 8 of 129 structures and as much higher for 1 (by at most 1.2 eV, or 11% of that one's binding against free atoms). It found 6 forms that the first hadn't, and missed 3. With a denser mesh (and a metal one layer thicker) or a wider sheet, the binding per atom of 12 clusters of four against free atoms moved by at most 0.09 eV (2%). Heaped less flat moved by at most 0.11 eV (10% of its mean size), but for one case whose new search missed the lowest heap, by 2.0 eV."], "members": [{"member": "2 atoms", "note": "Its own record lists doubts.", "PBEsol": -1.03, "r²SCAN+rVV10": -1.07, "RPBE": -0.9}, {"member": "3 atoms", "note": "Its heaped form is an upright chain, and not a compact mound. Its own record lists doubts.", "PBEsol": 0.05, "r²SCAN+rVV10": 0.01, "RPBE": 0.09}, {"member": "4 atoms", "note": "Its own record lists doubts.", "PBEsol": -0.14, "r²SCAN+rVV10": -0.2, "RPBE": -0.17}, {"member": "5 atoms", "note": "Its flat form's atoms differ in height by 0.8 Å, so that form isn't a level layer. Its own record lists doubts.", "PBEsol": -0.18, "r²SCAN+rVV10": -0.23, "RPBE": -0.21}, {"member": "6 atoms", "note": "Its own record lists doubts.", "PBEsol": -1.02, "r²SCAN+rVV10": -1.06, "RPBE": -0.92}], "agreement": {"margin": 0.05, "all methods": {"on_each_member's_sign": {"agree": 4, "disagree": 0, "too_close_to_tell": 1}, "on_each_pair's_order": {"agree": 8, "disagree": 0, "too_close_to_tell": 2}}, "r²SCAN+rVV10 against PBEsol": {"on_each_member's_sign": {"agree": 4, "disagree": 0, "too_close_to_tell": 1}, "on_each_pair's_order": {"agree": 8, "disagree": 0, "too_close_to_tell": 2}, "mean_difference": -0.046, "mean_absolute_difference_as_percent_of_the_mean_size": 9.5, "mean_absolute_difference_in_changes_between_members_as_percent_of_their_mean_size": 1.6}, "RPBE against PBEsol": {"on_each_member's_sign": {"agree": 4, "disagree": 0, "too_close_to_tell": 1}, "on_each_pair's_order": {"agree": 8, "disagree": 0, "too_close_to_tell": 2}, "mean_difference": 0.042, "mean_absolute_difference_as_percent_of_the_mean_size": 13.6, "mean_absolute_difference_in_changes_between_members_as_percent_of_their_mean_size": 14.8}}}, {"quantity": "heaped less flat, for the whole cluster (positive if flat is lower), in eV", "methods_and_checks": ["Slab DFT in our DFT code, on the lowest flat and heaped clusters that a search with learned potentials and DFT found. Each semilocal method relaxed those, and any hybrid's or VASP's values are single points. A positive binding is a gain. One that breaks or much stretches a bond of the slab counts as reacted, and is used only where no other was found, or where most clusters react. A cluster is heaped if an atom sits on top of others, or stands over 1.2 Å above one and clearly further from the slab, so an upright one counts. Any other is called flat, and can be tilted, puckered or even three-dimensional. Either may be a saddle. This method missed our own marks against measurements. In r²SCAN+rVV10, dimers' binding on metals had a median error of 47% (0.09 eV; always guessing the measured median gives 34%), too strong in 6 of 14, with the right sign in 10 of 11 changes over 0.1 eV. Lone atoms' binding, nearly all on metals, had a median error of 26% (0.53 eV; always guessing the measured median gives 15%), too strong in 21 of 26, with the right sign in 48 of 62 changes over 0.1 eV. Whether the flat cluster of six is the lower gave the observed wetting in 50 of 59 pairs, and wrongly said 'wets' in 9 and 'does not wet' in 0, while guessing that metals alone are wetted gets 50. No nitride, silica or passivated face was among these. The search can miss a form's lowest cluster, and the slab, its mesh or a sheet's cell can be too small. A search of twice the effort from another seed, on 25 random pairs whose surface mostly stays intact, ended over 0.1 eV lower for 8 of 129 structures and as much higher for 1 (by at most 1.2 eV, or 11% of that one's binding against free atoms). It found 6 forms that the first hadn't, and missed 3. With a denser mesh (and a metal one layer thicker) or a wider sheet, the binding per atom of 12 clusters of four against free atoms moved by at most 0.09 eV (2%). Heaped less flat moved by at most 0.11 eV (10% of its mean size), but for one case whose new search missed the lowest heap, by 2.0 eV."], "members": [{"member": "3 atoms", "note": "Its heaped form is an upright chain, and not a compact mound. Its own record lists doubts.", "PBEsol": 6.0, "r²SCAN+rVV10": 6.13, "RPBE": 4.78}, {"member": "4 atoms", "note": "Its own record lists doubts.", "PBEsol": 1.1, "r²SCAN+rVV10": 1.13, "RPBE": 0.96}, {"member": "5 atoms", "note": "Its flat form's atoms differ in height by 0.8 Å, so that form isn't a level layer. Its own record lists doubts.", "PBEsol": 1.13, "r²SCAN+rVV10": 1.17, "RPBE": 0.96}, {"member": "6 atoms", "note": "Its own record lists doubts.", "PBEsol": 0.02, "r²SCAN+rVV10": 0.0, "RPBE": 0.04}], "agreement": {"margin": 0.05, "all methods": {"on_each_member's_sign": {"agree": 3, "disagree": 0, "too_close_to_tell": 1}, "on_each_pair's_order": {"agree": 5, "disagree": 0, "too_close_to_tell": 1}}, "r²SCAN+rVV10 against PBEsol": {"on_each_member's_sign": {"agree": 3, "disagree": 0, "too_close_to_tell": 1}, "on_each_pair's_order": {"agree": 5, "disagree": 0, "too_close_to_tell": 1}, "mean_difference": 0.045, "mean_absolute_difference_as_percent_of_the_mean_size": 2.7, "mean_absolute_difference_in_changes_between_members_as_percent_of_their_mean_size": 2.6}, "RPBE against PBEsol": {"on_each_member's_sign": {"agree": 3, "disagree": 0, "too_close_to_tell": 1}, "on_each_pair's_order": {"agree": 5, "disagree": 0, "too_close_to_tell": 1}, "mean_difference": -0.377, "mean_absolute_difference_as_percent_of_the_mean_size": 18.8, "mean_absolute_difference_in_changes_between_members_as_percent_of_their_mean_size": 20.9}}}]}